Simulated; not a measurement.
{"formula": "Sr5Pa3O12", "space_group": "P-62m", "property": "band gap", "method": {"name": "HSE06, without phonons or spin–orbit coupling", "program": "dft", "known_error": "In our tests HSE06 and r²SCAN disagreed on which magnets are half-metals, as on Co₂MnSi and Co₂FeSi, and we have no test of one spin's gap against measurement."}, "notes": ["HSE06 exaggerates a metal's splitting of the spins, and can make a half-metal of one that really has no such gap, or no moments.", "The calculation keeps the crystal's symmetry, so it could miss a gap that needs orbitals or charges to order, or atoms to pair.", "The remaining notes are on the crystal's structure and ground state.", "Few compounds of Pa have been made, so a missing competing phase is likelier than usual.", "r²SCAN can give a metal moments that are too large, or that the real one lacks, and can choose the wrong order."], "caution": "The crystal's structure or ground state is in some doubt; see the notes after the results.", "structure": {"cell": {"a": 10.179, "c": 3.619}, "sites": [["Sr", "2c", "1/3", "2/3", 0], ["Sr", "3f", 0.2849, 0, 0], ["Pa", "3g", 0.656, 0, 0.5], ["O", "3f", 0.5264, 0, 0], ["O", "3f", 0.7922, 0, 0], ["O", "6k", 0.2052, 0.4468, 0.5]], "relaxed_in": "r²SCAN", "starting_structure": "a guess, made by putting other elements into another crystal's structure, and relaxing or resizing it with learned potentials"}, "values": {"band_gap_eV": 0.0, "gap_of_one_spin_eV": 5.32, "sizes_of_the_largest_moments_within_atomic_spheres_μB": {"Pa": 0.23}}, "ground_state": {"method": "r²SCAN", "program": "dft", "energy_above_hull_meV_per_atom": 0, "band_gap_eV": 0.0, "band_gap_with_spin_orbit_eV": 0.0, "magnetic_order": "ferromagnetic", "kind_of_order_is_decided_in_this_method": false}, "notes_on_the_results": {"notes": ["It is a half-metal in HSE06: the minority spin has a gap of 5.32 eV, with the Fermi level about 4.4 eV above the gap's lower edge.", "In r²SCAN it is a half-metal too.", "The remaining notes are on the crystal's structure and ground state.", "The magnetic order is undecided, since the lowest states are too close to rank with confidence.", "r²SCAN puts the filled 5f levels of protactinium too high and the empty ones too low, which can close a gap, and then makes its magnetic order unreliable. Such salts are usually insulators, so the real crystal may well have a gap."]}, "run_times": {"this_property": ["HSE06 single point with band energies (20 atoms, 72 k-points, bands at 3 k-points, spin-polarised): 6.7 min on 16 vCPUs (Intel Xeon).", "HSE06 single point with band energies (20 atoms, 72 k-points, bands at 3 k-points, spin-polarised): 13 min on 32 vCPUs (Intel Xeon).", "PBEsol+U single point, 3 runs (20 atoms, 16 k-points, spin-polarised): 34 to 83 s each on 4 vCPUs (Intel Xeon), summing to 3.1 min.", "PBEsol+U search for the lowest filling of the orbitals (20 atoms, 16 k-points, spin-polarised, light settings): 6.4 min on 4 vCPUs (Intel Xeon).", "Together these used 9.3 vCPU-hours."]}}